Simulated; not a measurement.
{"film": "amorphous In–Zn oxide (In:Zn = 1:3)", "defect": "one added Cl", "series": "Added Cl atoms in amorphous In–Zn oxide (In:Zn = 1:3), from site to site", "method": "Plane-wave PAW DFT in our DFT code, at the one k-point (¼, ¼, ¼) and at the film's own fixed lattice. r²SCAN found the structures, with the middle of a smooth cutoff at 330 eV in the searches and then at 540 eV. HSE06, DD-PBE0 and HISS are single points at those structures, at 510 eV. DD-PBE0 has 1/ε∞ = 0.252 of exact exchange, by the film's calculated ε∞, and HISS is a double range-separated hybrid. An even number of electrons was relaxed without spin, and then tested for a lower magnetic state in r²SCAN, but not in the hybrids. \"HSE06, relaxed\" is no single point, but has each structure converged again in HSE06. At each charge DFT relaxed starting structures about the site. Where a first round of those gave a form of the wanted sort, with an even number of electrons, a learned potential proposed more. The lowest form of that sort was taken, which needn't be the lowest in the cell. Where hops were searched, it then settled, step by step, into any lower minimum that it reaches with its charge kept, either over less than 0.2 eV or, if that minimum is no hop away, by a way no higher than its lowest hop. The film wasn't annealed about it. Only the ion Cl⁻ was searched, between the film's atoms or in the place of an O that it pushes out. The first starts lay within about 3.5 Å of the chosen O, and were followed wherever they relaxed to. A hop moves the defect by over 1.5 Å, or changes which anions are bonded to each other. It keeps its charge all the way, and in r²SCAN has a barrier back of at least 0.15 eV. Ways on which the charge leaves for a band weren't aimed at, and don't count. A move of under 2.5 Å counts only if the ion both loses a metal and gains one. Changing places with an O was hardly searched. A hop may only cross the void that it's in, and leaving that can take several times as much, so the lowest doesn't show how mobile it is. A hop's barrier is r²SCAN's highest saddle over the start, with no zero-point energy or correction for images. Where it has several, those within 0.1 eV of that one were tested too, and some lower ones, as where its prefactor is large. Its rate adds the waiting time over any of them that lengthens the wait by a quarter or more in some method. An untested one may still be the slowest. A rate is along that one way, and counts no time in any minimum but the start. A hop's end may fall further. A single hop may be undone, so these aren't the activation energies of diffusion. Climbing-image nudged elastic bands (NEBs) ran towards the likeliest neighbouring minima. A saddle was sought at each hump, and any that converged was relaxed down both sides, until saddles, or NEBs with no hump, joined the two ends, or a few rounds had run. The lowest hops found are given, with each sort of end in turn. Rates are from harmonic transition-state theory with quantum modes and no thermal expansion, times Skodje and Truhlar's tunnelling factor for a parabolic barrier. A prefactor is one saddle's rate divided by exp(−barrier/kT), so it includes the zero-point energy, which the barrier leaves out. Every method's rate has r²SCAN's prefactor, in which any other mode within 15 cm⁻¹ of zero counts as 15. The modes are the whole cell's, at the lower cutoff. Structures and charges are r²SCAN's. A way that was still unjoined after a few rounds of NEBs was dropped, unless those put it under every joined hop, in which case more were run. In, Ga and Zn count as bonded to O, F or N within 2.65, 2.35 and 2.5 Å, and to Cl within 0.35 more. Two anions are bonded within 2.1 Å, or 2.3 with Cl. A metal's count of O leaves out an added O₂. Its bond to O is broken or made if it passes that length by 0.15 Å on both sides.", "film's_making": "The film is modelled by 7 cubic, periodic and stoichiometric cells of 153 atoms, with no surface and no hydrogen of their own. A learned potential cooled each from a melt, at 30 K/ps from 1,900 to 700 K, at no pressure. Most compositions were cooled more slowly, but those like this one then tend to crystallise. 3 more of this film's cells were dropped for beginning to crystallise. r²SCAN relaxed the cells to zero pressure, though a cube keeps a shear stress of about 1 GPa, and aged them: it put a vacancy (neutral, and +2) or a proton at each O, or a hydride beside each metal atom, relaxed, undid that and relaxed again, and kept any form that was over 0.04 eV lower with no O–O or metal–metal bond. A wider search can still find lower ones. A sputtered or ALD film isn't made so, and its structure may differ.", "known_errors": "At 14 sites of seven such defects in two compositions, r²SCAN's search was repeated with about twice the starts and paths. Two, of F and Cl in an O's place, found lower starts and hadn't ended. Of the others' 14 lowest barriers, eight stayed within 0.05 eV, and six fell, by 3 to 23%, so a lower hop is often missed. Converged again in cells four times as large, in r²SCAN at the lower cutoff, 13 barriers moved by 0.06 eV (root mean square; 4% of their mean), and one of them by about 20%. Another, which moves 26 atoms, didn't converge there. At the same structures, 94 r²SCAN barriers, none of them O₂'s, differed in VASP by 0.05 eV (root mean square; 4% of their mean), and the oxide ion's by 9%. Against the RPA at the same structures, 131 barriers of F, Cl, N₂ and the oxide ion differed by 8% in r²SCAN, 4% in HSE06, 5% in DD-PBE0 and 14% in HISS (root mean squares, over their mean of 1.3 eV). These defects' prefactors weren't tested, and nor was the harmonic approximation.", "lab_check": "We know of no measured barrier or rate that is surely this defect's, so these values are unchecked.", "cell": {"atoms": "In18 Zn54 O81", "side_Å": 12.27, "film's_density_g/cm³": 6.03}, "site": "cell 2, site 141, an O that was chosen at random, apart from its cell's others", "charges": [{"charge": "−1", "start": {"it_is": "a chloride ion", "its_anions": [{"atom": "Cl", "its_metals_(and_how_many_O_each_has)": "Zn at 2.36 Å (3 O), Zn at 2.67 Å (4 O), Zn at 2.71 Å (4 O), Zn at 2.77 Å (4 O)", "Bader_charge_e": -0.69}]}, "search": "63 relaxations at neighbouring places, 54 NEBs and 45 saddles, some of which may be the same", "hops": [{"hop": "Cl moves to another place", "its_move_Å": 1.64, "its_metals": {"kept": "Zn2", "lost": "Zn2", "gained": "InZn"}, "saddles_on_the_way": 2, "film's_change": {"furthest_move": "O by 3.14 Å", "move_over_0.5_Å": "4 O, 1 Cl, 4 Zn and 1 In", "bonds_broken": "4 In–O and 7 Zn–O", "bonds_made": "3 In–O and 8 Zn–O"}, "saddle": {"its_unstable_mode_moves_most": "O", "its_anions": [{"atom": "Cl", "its_metals_(and_how_many_O_each_has)": "Zn at 2.41 Å (3 O), Zn at 2.42 Å (3 O), In at 2.78 Å (6 O)", "Bader_charge_e": -0.67}], "moving_O's_metals": "Zn at 1.86 Å (4 O), Zn at 1.90 Å (4 O), In at 2.16 Å (7 O)", "atoms_within_3.5_Å_of_the_moving_O_xyz": "O 0.00 0.00 0.00; Zn 0.52 0.13 -1.78; Zn 0.89 0.14 1.67; In -1.65 1.38 0.19; O -0.77 0.98 2.16; O -0.47 1.80 -1.81; Cl 1.52 -2.25 0.17; Zn -0.22 -2.37 1.83; O -0.56 -1.35 -2.68; O -2.97 -0.21 -0.84; Zn -2.62 -1.67 0.35; In 0.92 3.09 -0.99; Zn 0.53 -2.79 -1.97; O -2.02 -1.75 2.20; O 1.00 -1.39 3.02; O -0.66 3.40 0.42", "imaginary_wavenumber_cm⁻¹": 61}, "end": {"it_is": "a chloride ion", "its_anions": [{"atom": "Cl", "its_metals_(and_how_many_O_each_has)": "Zn at 2.38 Å (3 O), Zn at 2.39 Å (3 O), Zn at 2.81 Å (4 O), In at 2.87 Å (5 O)", "Bader_charge_e": -0.68}]}, "end_over_the_start_eV": {"r²SCAN": 1.06, "HSE06": 1.07, "DD-PBE0": 1.07, "HISS": 1.16, "HSE06, relaxed": 1.06}, "barrier_eV": {"r²SCAN": 1.54, "HSE06": 1.6, "DD-PBE0": 1.61, "HISS": 1.81, "HSE06, relaxed": 1.6}, "barrier's_range_across_methods": {"eV": 0.26, "percent_of_their_mean": 16}, "zero-point_change_eV": -0.04, "rates": {"100 °C": {"prefactor_THz": 96.0, "log10_of_the_rate_per_second": {"r²SCAN": -6.9, "HSE06": -7.7, "DD-PBE0": -7.8, "HISS": -10.4, "HSE06, relaxed": -7.6}, "range_in_decades": 3.6}, "250 °C": {"prefactor_THz": 86.0, "log10_of_the_rate_per_second": {"r²SCAN": -0.9, "HSE06": -1.5, "DD-PBE0": -1.6, "HISS": -3.5, "HSE06, relaxed": -1.5}, "range_in_decades": 2.5}, "400 °C": {"prefactor_THz": 82.0, "log10_of_the_rate_per_second": {"r²SCAN": 2.4, "HSE06": 1.9, "DD-PBE0": 1.9, "HISS": 0.4, "HSE06, relaxed": 1.9}, "range_in_decades": 2.0}}}, {"hop": "Cl moves to another place", "its_move_Å": 2.38, "its_metals": {"kept": "none", "lost": "Zn4", "gained": "InZn2"}, "saddles_on_the_way": 1, "film's_change": {"furthest_move": "O by 2.43 Å", "move_over_0.5_Å": "6 O, 1 Cl, 14 Zn and 4 In", "bonds_broken": "4 In–O and 13 Zn–O", "bonds_made": "6 In–O and 12 Zn–O"}, "saddle": {"its_unstable_mode_moves_most": "Cl", "its_anions": [{"atom": "Cl", "its_metals_(and_how_many_O_each_has)": "Zn at 2.37 Å (3 O), Zn at 2.49 Å (4 O), In at 2.81 Å (6 O)", "Bader_charge_e": -0.65}], "atoms_within_3.5_Å_of_the_moving_Cl_xyz": "Cl 0.00 0.00 0.00; Zn -0.88 0.62 -2.11; Zn -0.72 -2.10 -1.12; O -1.56 -0.96 2.11; In 2.46 -0.46 -1.26; O 1.27 -2.33 -1.13; O 0.53 2.77 -0.78; Zn -1.84 0.94 2.16; O 1.07 0.43 -2.77; O 2.80 0.57 1.05; O -2.98 0.22 -0.75; Zn 0.16 -1.78 2.54; O -0.27 2.04 2.45; Zn -2.94 -1.10 0.73; Zn -0.31 3.17 0.84; O -1.60 -1.14 -2.78", "imaginary_wavenumber_cm⁻¹": 30}, "end": {"it_is": "a chloride ion", "its_anions": [{"atom": "Cl", "its_metals_(and_how_many_O_each_has)": "In at 2.54 Å (5 O), Zn at 2.59 Å (4 O), Zn at 2.65 Å (4 O)", "Bader_charge_e": -0.66}]}, "end_over_the_start_eV": {"r²SCAN": 0.41, "HSE06": 0.46, "DD-PBE0": 0.46, "HISS": 0.47, "HSE06, relaxed": 0.45}, "barrier_eV": {"r²SCAN": 1.61, "HSE06": 1.75, "DD-PBE0": 1.75, "HISS": 1.93, "HSE06, relaxed": 1.75}, "barrier's_range_across_methods": {"eV": 0.32, "percent_of_their_mean": 18}, "zero-point_change_eV": -0.04, "rates": {"100 °C": {"prefactor_THz": 37.0, "log10_of_the_rate_per_second": {"r²SCAN": -8.2, "HSE06": -10.1, "DD-PBE0": -10.1, "HISS": -12.5, "HSE06, relaxed": -10.0}, "range_in_decades": 4.3}, "250 °C": {"prefactor_THz": 32.0, "log10_of_the_rate_per_second": {"r²SCAN": -2.0, "HSE06": -3.4, "DD-PBE0": -3.4, "HISS": -5.1, "HSE06, relaxed": -3.3}, "range_in_decades": 3.1}, "400 °C": {"prefactor_THz": 31.0, "log10_of_the_rate_per_second": {"r²SCAN": 1.4, "HSE06": 0.4, "DD-PBE0": 0.3, "HISS": -1.0, "HSE06, relaxed": 0.4}, "range_in_decades": 2.4}}, "notes": ["Much of the cell rearranges on the way, so its barrier and prefactor may depend strongly on the cell's size."]}], "barriers_of_the_other_hops_that_were_found,_in_r²SCAN_at_the_lower_cutoff_eV": [1.75, 2.32, 2.8], "notes": ["While its hops were searched, it settled 0.27 eV under the first search's lowest form, in r²SCAN, and they start from there.", "r²SCAN's search also met a minimum 0.23 eV under the start, with the defect 1.2 Å away and 18 of the atoms moved by over 0.5 Å. That may be a gain of the film's own."]}], "note_on_the_runs": "A run of rough relaxations has up to four, with the time of all and the steps of the longest.", "run_times": ["rough r²SCAN relaxations of a search, in our DFT code, 18 runs (154 atoms): 79 to 1,513 s each on 4 vCPUs (AMD EPYC, Intel Xeon).", "rough r²SCAN bands, with their saddles and descents, in our DFT code, 54 runs (154 atoms): 207 to 8,336 s each on 4 vCPUs (AMD EPYC, Intel Xeon).", "r²SCAN saddle search and single point, in our DFT code, 2 runs (154 atoms): 409 to 1,080 s each on 8 vCPUs (Intel Xeon).", "single points in HSE06, DD-PBE0, HISS, with the search for lower states, in our DFT code, 4 runs (154 atoms): 36 to 55 s each on one H100.", "HSE06 saddle search and single point, in our DFT code, 2 runs (154 atoms): 26 to 30 s each on one H100.", "r²SCAN relaxation and single point, in our DFT code, 2 runs (154 atoms): 142 to 235 s each on 8 vCPUs (AMD EPYC, Intel Xeon).", "HSE06 relaxation and single point, in our DFT code, 2 runs (154 atoms): 20 to 21 s each on one H100.", "the whole cell's rough r²SCAN force constants, by finite differences, in our DFT code, 3 runs (154 atoms): 150 to 172 s each on one H100."]}